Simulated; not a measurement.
{"material": "amorphous Si₇₇Mg₂₃ oxynitride with 14% N", "family": "silicate, aluminate and oxynitride glasses", "design": {"Al": 0, "Mg": 23, "Sr": 0, "La": 0, "Y": 0, "Sc": 0, "Ta": 0, "Ti": 0, "nitrogen": 14}, "nominal_atomic_percent": {"Si": 29.01, "Mg": 8.66, "O": 53.6, "N": 8.72}, "method": "One small cell of this glass, which a learned potential quenched from the melt. r²SCAN in the DFT code relaxed the atoms without spin, in a cell whose volume the potential had set, and HSE06 was run on the result. A gap lies between a cell's highest filled and lowest empty levels at Γ, so tail and defect states count. The formation energy is from the elements' crystals and O₂ and N₂ molecules, with no correction. The quench is many orders of magnitude faster than any real melt's, and the glass has no hydrogen or pores, so a deposited film may be denser or lighter. This composition may crystallise, unmix or lose nitrogen when it is really melted.", "check_against_measurements": "None of these values has been checked against measurements.", "atoms_in_the_cell": {"Mg": 7, "N": 8, "O": 43, "Si": 24}, "shows_crystalline_order": false, "formation_energy_ev_per_atom": -2.559, "r2scan_gap_ev": 3.874, "hse06_gap_ev": 4.83, "relaxation": {"converged": true, "steps": 7, "energy_change_ev": -0.105, "largest_force_left_ev_per_angstrom": 0.026}, "structure_from_the_learned_potential": {"cubic_cell_side_angstrom": 10.272, "positions_angstrom": {"Mg": [[0.481, 4.75, 8.421], [1.293, 2.657, 0.259], [0.655, 8.028, 10.214], [3.529, 9.751, 9.829], [7.907, 7.626, 0.384], [1.087, 6.066, 5.781], [4.628, 7.407, 2.101]], "N": [[9.401, 5.785, 6.883], [7.945, 8.233, 4.485], [7.774, 1.029, 8.651], [2.741, 7.304, 6.071], [3.99, 5.829, 3.747], [2.933, 0.468, 3.28], [2.695, 3.167, 4.514], [6.049, 1.466, 0.73]], "O": [[4.358, 0.289, 5.632], [3.688, 6.183, 0.626], [4.728, 3.164, 2.836], [4.549, 8.012, 8.113], [8.931, 3.05, 6.896], [10.098, 0.741, 8.008], [1.819, 9.279, 1.058], [0.573, 6.43, 3.993], [9.002, 2.273, 3.57], [1.946, 7.597, 8.773], [0.735, 1.254, 4.799], [5.924, 2.941, 8.528], [9.174, 9.145, 9.89], [1.784, 4.493, 9.914], [2.752, 1.214, 0.331], [8.924, 8.704, 7.299], [7.328, 9.229, 1.821], [1.063, 6.414, 1.326], [8.547, 0.427, 5.535], [2.836, 9.706, 7.67], [9.499, 10.013, 3.139], [5.075, 5.407, 8.697], [5.372, 4.111, 0.563], [2.938, 1.969, 7.049], [5.617, 0.301, 3.239], [4.361, 4.014, 6.567], [6.525, 9.176, 6.645], [9.334, 6.71, 9.374], [6.16, 6.677, 0.713], [5.395, 6.911, 5.899], [9.132, 7.471, 2.114], [9.489, 4.77, 2.405], [7.098, 7.124, 8.061], [8.269, 4.437, 4.71], [1.208, 1.759, 2.238], [4.821, 9.241, 1.055], [2.505, 4.312, 2.096], [1.675, 4.37, 6.797], [7.233, 3.529, 2.299], [9.965, 3.03, 9.281], [4.901, 0.637, 8.453], [4.282, 8.407, 3.964], [6.879, 4.654, 6.877]], "Si": [[4.291, 10.069, 4.066], [3.568, 4.233, 3.381], [8.451, 8.748, 3.017], [2.931, 8.009, 7.586], [5.845, 3.015, 1.648], [5.862, 7.767, 7.18], [8.501, 3.771, 3.259], [4.015, 7.001, 4.975], [9.493, 0.92, 4.28], [5.173, 5.609, 0.034], [7.935, 9.19, 5.802], [8.388, 4.507, 6.328], [2.269, 5.363, 0.887], [5.543, 4.244, 7.65], [2.859, 3.412, 6.253], [9.163, 2.11, 8.215], [3.818, 0.623, 7.141], [6.182, 1.493, 9.19], [2.195, 0.444, 1.682], [8.739, 6.981, 7.887], [1.921, 1.775, 3.806], [10.211, 6.242, 2.582], [8.945, 9.983, 8.558], [5.969, 10.224, 1.665]]}}, "structure_relaxed_by_dft": {"cubic_cell_side_angstrom": 10.272, "positions_angstrom": {"Mg": [[0.495, 4.687, 8.397], [1.354, 2.667, 0.256], [0.647, 8.051, 10.225], [3.478, 9.742, 9.834], [7.918, 7.636, 0.395], [1.058, 6.087, 5.778], [4.64, 7.385, 2.125]], "N": [[9.396, 5.775, 6.92], [7.973, 8.215, 4.489], [7.78, 1.037, 8.66], [2.743, 7.287, 6.088], [3.986, 5.805, 3.76], [2.951, 0.457, 3.271], [2.689, 3.162, 4.507], [6.032, 1.458, 0.735]], "O": [[4.331, 0.255, 5.642], [3.691, 6.179, 0.646], [4.705, 3.142, 2.817], [4.563, 8.044, 8.095], [8.915, 3.064, 6.913], [10.086, 0.733, 7.982], [1.819, 9.307, 1.033], [0.563, 6.417, 3.986], [9.056, 2.305, 3.596], [1.965, 7.621, 8.804], [0.761, 1.205, 4.797], [5.923, 2.953, 8.541], [9.183, 9.191, 9.898], [1.795, 4.507, 9.896], [2.784, 1.23, 0.343], [8.915, 8.702, 7.305], [7.31, 9.199, 1.826], [1.055, 6.404, 1.322], [8.567, 0.422, 5.513], [2.818, 9.725, 7.711], [9.479, 10.034, 3.116], [5.069, 5.409, 8.704], [5.403, 4.124, 0.578], [2.939, 1.977, 7.051], [5.626, 0.274, 3.25], [4.34, 4.033, 6.575], [6.54, 9.189, 6.615], [9.307, 6.76, 9.386], [6.156, 6.696, 0.695], [5.4, 6.92, 5.885], [9.154, 7.492, 2.1], [9.448, 4.787, 2.394], [7.084, 7.124, 8.042], [8.264, 4.465, 4.716], [1.237, 1.764, 2.24], [4.806, 9.244, 1.051], [2.504, 4.297, 2.076], [1.662, 4.362, 6.771], [7.209, 3.494, 2.344], [9.995, 2.997, 9.272], [4.917, 0.636, 8.436], [4.289, 8.386, 3.959], [6.86, 4.667, 6.876]], "Si": [[4.29, 10.044, 4.072], [3.563, 4.22, 3.371], [8.463, 8.748, 3.022], [2.933, 8.015, 7.588], [5.831, 3.005, 1.653], [5.867, 7.787, 7.153], [8.492, 3.777, 3.271], [4.011, 6.983, 4.978], [9.517, 0.921, 4.268], [5.169, 5.615, 0.034], [7.955, 9.193, 5.786], [8.372, 4.517, 6.332], [2.266, 5.361, 0.883], [5.524, 4.25, 7.652], [2.853, 3.413, 6.244], [9.171, 2.103, 8.207], [3.805, 0.618, 7.145], [6.179, 1.497, 9.181], [2.22, 0.457, 1.677], [8.72, 6.976, 7.9], [1.937, 1.756, 3.808], [10.203, 6.24, 2.583], [8.943, 9.985, 8.552], [5.956, 10.208, 1.673]]}}, "run_times": ["a learned potential's quench at 7 K/ps in LAMMPS, 4 melts to a run, 4 runs (396 to 403 atoms): 2,985 to 4,294 s each on 4 vCPUs (AMD EPYC, Intel Xeon).", "a learned potential's quench of 6 small cells in LAMMPS (77 atoms): 279 s on 4 vCPUs (AMD EPYC).", "r²SCAN relaxation, 6 runs (77 to 82 atoms): 28 to 78 s each on 16 vCPUs (AMD EPYC, Intel Xeon).", "r²SCAN single point, 6 runs (77 to 82 atoms): 6 to 16 s each on 16 vCPUs (AMD EPYC, Intel Xeon).", "HSE06 single point, 6 runs (77 to 82 atoms): 13 to 51 s each on 16 vCPUs (AMD EPYC, Intel Xeon)."]}